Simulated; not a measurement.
{"material": "amorphous Si₂₀Ge₁₈Sb₆S₅₆", "family": "chalcogenide glasses", "design": {"Ge": 18, "As": 0, "Sb": 6, "Si": 20, "Ga": 0, "chalcogens": {"S": 100}}, "nominal_atomic_percent": {"Si": 20, "Ge": 18, "Sb": 6, "S": 56.0}, "method": "One small cell of this glass, which a learned potential quenched from the melt. r²SCAN-D3 in the DFT code relaxed the atoms without spin, in a cell whose volume the potential had set, and HSE06 was run on the result. A gap lies between a cell's highest filled and lowest empty levels at Γ. The gap without tail states leaves about four orbitals per hundred atoms out of each band. The formation energy is from the elements' crystals, with no correction. The quench is many orders of magnitude faster than any real melt's, and the glass has no hydrogen or pores, so a deposited film may be denser or lighter. This composition may crystallise or unmix when it is really melted. In tests r²SCAN-D3 lowered the potential's resting cells by 20 to 75 meV/atom, so the potential's structures are approximate.", "check_against_measurements": "None of these values has been checked against measurements.", "atoms_in_the_cell": {"Ge": 15, "S": 45, "Sb": 4, "Si": 16}, "shows_crystalline_order": false, "formation_energy_ev_per_atom": -0.421, "r2scan_gap_ev": 1.058, "r2scan_gap_without_tail_states_ev": 2.025, "hse06_gap_ev": 1.486, "hse06_gap_without_tail_states_ev": 2.491, "relaxation": {"converged": true, "steps": 14, "energy_change_ev": -2.226, "largest_force_left_ev_per_angstrom": 0.031}, "structure_from_the_learned_potential": {"cubic_cell_side_angstrom": 13.359, "positions_angstrom": {"Ge": [[9.895, 9.895, 10.797], [6.736, 11.777, 2.604], [3.424, 10.584, 4.16], [9.025, 10.484, 2.995], [12.151, 0.847, 12.201], [4.932, 10.837, 1.067], [4.241, 0.554, 3.833], [3.305, 10.838, 12.222], [5.833, 1.974, 2.494], [2.437, 1.565, 5.154], [12.054, 10.722, 0.275], [9.183, 5.209, 1.398], [10.815, 7.184, 1.82], [10.196, 2.384, 2.992], [6.751, 9.6, 12.817]], "S": [[4.598, 9.033, 2.691], [0.684, 12.752, 12.423], [5.179, 9.711, 10.944], [7.579, 5.029, 10.561], [11.676, 7.33, 3.915], [4.804, 4.004, 5.08], [7.483, 6.454, 0.467], [4.422, 12.849, 11.802], [2.562, 7.759, 0.069], [7.659, 5.802, 6.582], [4.535, 5.713, 2.298], [11.586, 13.062, 10.237], [6.458, 1.735, 6.959], [1.595, 4.494, 0.571], [10.045, 9.328, 1.222], [8.723, 8.065, 9.92], [11.505, 3.142, 4.713], [7.336, 9.457, 7.035], [3.155, 9.955, 7.933], [1.473, 7.113, 3.014], [2.992, 1.858, 7.346], [12.505, 7.041, 0.237], [10.415, 10.458, 4.826], [0.476, 0.404, 5.098], [7.099, 0.35, 1.499], [4.161, 2.427, 0.932], [12.807, 11.433, 2.385], [10.033, 10.784, 8.647], [5.364, 2.178, 10.277], [4.732, 4.765, 8.178], [7.474, 2.939, 12.958], [8.189, 8.06, 3.977], [5.021, 7.439, 5.643], [1.529, 3.389, 4.176], [10.653, 12.746, 0.244], [7.743, 11.582, 11.913], [1.467, 12.891, 8.959], [0.221, 10.577, 6.528], [10.41, 7.691, 6.922], [10.187, 0.131, 3.58], [0.267, 10.107, 10.068], [12.852, 1.584, 1.918], [6.239, 12.327, 8.831], [8.526, 1.584, 9.794], [4.662, 5.163, 12.239]], "Sb": [[2.844, 12.336, 2.195], [7.874, 3.779, 3.294], [5.566, 11.981, 5.042], [2.045, 9.029, 5.937]], "Si": [[3.324, 7.44, 2.015], [7.109, 7.727, 5.85], [3.761, 4.484, 0.717], [11.638, 13.147, 2.108], [4.698, 3.006, 6.954], [6.783, 4.94, 12.558], [5.921, 11.727, 10.853], [13.21, 2.123, 4.009], [1.287, 10.871, 8.342], [5.553, 5.531, 6.39], [9.138, 8.983, 8.079], [7.284, 2.951, 10.837], [10.154, 8.38, 4.928], [0.124, 12.202, 10.469], [6.606, 1.064, 8.988], [1.043, 6.535, 0.993]]}}, "structure_relaxed_by_dft": {"cubic_cell_side_angstrom": 13.359, "positions_angstrom": {"Ge": [[9.996, 10.401, 10.703], [6.824, 11.845, 2.775], [3.554, 10.627, 4.261], [9.256, 11.166, 3.025], [12.41, 0.873, 12.024], [5.124, 10.794, 1.294], [4.303, 0.562, 3.847], [3.454, 10.91, 12.367], [5.878, 2.045, 2.546], [2.355, 1.547, 5.062], [11.899, 10.487, 0.186], [9.122, 4.921, 1.242], [10.637, 7.259, 1.953], [9.985, 2.233, 2.296], [6.66, 9.561, 12.755]], "S": [[4.714, 9.021, 2.888], [0.923, 12.743, 12.272], [5.104, 9.788, 10.873], [7.493, 5.06, 10.424], [11.586, 7.571, 3.991], [4.726, 3.96, 5.134], [7.634, 6.489, 0.339], [4.482, 12.913, 11.935], [2.582, 7.972, 0.172], [7.488, 5.691, 6.806], [4.629, 5.812, 2.249], [11.984, 13.241, 9.94], [6.386, 1.889, 7.026], [1.624, 4.67, 0.478], [9.772, 9.696, 1.344], [9.061, 8.313, 10.181], [11.318, 3.004, 4.099], [7.106, 9.257, 7.362], [3.016, 9.208, 8.026], [1.532, 7.117, 3.085], [2.769, 1.873, 7.264], [12.442, 7.03, 0.414], [10.034, 10.589, 5.05], [0.399, 0.444, 5.101], [7.039, 0.348, 1.536], [4.151, 2.54, 1.055], [12.93, 11.115, 2.237], [9.832, 11.055, 8.5], [5.333, 2.192, 10.349], [4.468, 4.747, 8.253], [7.421, 3.09, 12.975], [8.059, 7.919, 4.171], [4.952, 7.357, 5.658], [1.489, 3.355, 4.043], [10.916, 12.731, 0.047], [7.704, 11.542, 12.002], [1.93, 12.401, 8.914], [0.222, 10.353, 6.546], [10.274, 7.789, 7.024], [10.374, 13.222, 3.347], [0.137, 9.984, 10.097], [13.237, 1.281, 1.767], [6.173, 12.387, 8.852], [8.492, 1.611, 9.795], [4.622, 5.25, 12.187]], "Sb": [[2.951, 12.267, 2.2], [7.842, 3.671, 3.42], [5.668, 12.076, 5.21], [2.022, 8.88, 5.817]], "Si": [[3.377, 7.518, 2.088], [7.057, 7.618, 6.036], [3.784, 4.591, 0.705], [11.96, 12.938, 1.908], [4.524, 2.989, 7.028], [6.742, 5.094, 12.432], [5.913, 11.792, 10.882], [13.174, 2.058, 3.78], [1.323, 10.447, 8.374], [5.396, 5.46, 6.491], [9.074, 9.115, 8.236], [7.268, 2.991, 10.839], [9.967, 8.474, 5.031], [0.356, 12.132, 10.347], [6.552, 1.111, 9.005], [1.056, 6.675, 1.024]]}}, "run_times": ["a learned potential's quench at 0.5 K/ps in LAMMPS, 4 melts to a run, 4 runs (400 atoms): 6,629 to 8,126 s each on 4 vCPUs (AMD EPYC).", "a learned potential's quench of 6 small cells in LAMMPS (78 atoms): 261 s on 4 vCPUs (AMD EPYC).", "r²SCAN-D3 relaxation, 6 runs (78 to 81 atoms): 116 to 232 s each on 16 vCPUs (Intel Xeon).", "r²SCAN-D3 single point, 6 runs (78 to 81 atoms): 8 to 15 s each on 16 vCPUs (Intel Xeon).", "HSE06 single point, 6 runs (78 to 81 atoms): 22 to 62 s each on 16 vCPUs (Intel Xeon)."]}